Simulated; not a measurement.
{"material": "amorphous Ge₂₁As₁₃Se₆₆", "family": "chalcogenide glasses", "design": {"Ge": 21, "As": 13, "Sb": 0, "Si": 0, "Ga": 0, "chalcogens": {"Se": 100}}, "nominal_atomic_percent": {"Ge": 21, "As": 13, "Se": 66.0}, "method": "One small cell of this glass, which a learned potential quenched from the melt. r²SCAN-D3 in the DFT code relaxed the atoms without spin, in a cell whose volume the potential had set, and HSE06 was run on the result. A gap lies between a cell's highest filled and lowest empty levels at Γ. The gap without tail states leaves about four orbitals per hundred atoms out of each band. The formation energy is from the elements' crystals, with no correction. The quench is many orders of magnitude faster than any real melt's, and the glass has no hydrogen or pores, so a deposited film may be denser or lighter. This composition may crystallise or unmix when it is really melted. In tests r²SCAN-D3 lowered the potential's resting cells by 20 to 75 meV/atom, so the potential's structures are approximate.", "check_against_measurements": "None of these values has been checked against measurements.", "atoms_in_the_cell": {"As": 10, "Ge": 17, "Se": 53}, "shows_crystalline_order": false, "formation_energy_ev_per_atom": -0.132, "r2scan_gap_ev": 1.306, "r2scan_gap_without_tail_states_ev": 1.727, "hse06_gap_ev": 1.814, "hse06_gap_without_tail_states_ev": 2.286, "relaxation": {"converged": true, "steps": 10, "energy_change_ev": -1.386, "largest_force_left_ev_per_angstrom": 0.054}, "structure_from_the_learned_potential": {"cubic_cell_side_angstrom": 13.68, "positions_angstrom": {"As": [[13.469, 13.088, 9.255], [11.898, 11.354, 2.76], [6.133, 8.005, 6.333], [6.422, 9.464, 11.882], [11.912, 0.558, 4.443], [4.762, 11.169, 4.711], [4.13, 1.723, 4.822], [8.397, 5.105, 6.256], [1.652, 8.334, 9.221], [5.552, 7.094, 11.808]], "Ge": [[12.779, 8.206, 11.534], [8.635, 11.492, 9.87], [13.626, 8.723, 1.341], [5.579, 0.901, 2.041], [2.049, 4.123, 5.467], [0.253, 6.044, 6.99], [9.805, 4.786, 12.853], [3.303, 8.486, 0.762], [10.637, 1.96, 0.921], [2.721, 11.802, 8.055], [6.592, 5.207, 8.98], [2.543, 1.461, 9.846], [11.861, 5.583, 10.028], [7.61, 0.106, 12.851], [0.304, 0.714, 0.991], [2.852, 2.13, 13.572], [6.153, 1.853, 9.947]], "Se": [[10.876, 7.742, 10.179], [3.485, 0.272, 2.96], [0.128, 8.383, 7.322], [6.748, 10.231, 5.709], [2.345, 5.111, 7.629], [0.519, 6.416, 1.229], [3.907, 4.044, 4.018], [0.396, 1.7, 8.862], [4.241, 7.54, 4.872], [12.957, 9.348, 3.546], [11.551, 4.133, 0.808], [11.217, 13.353, 8.384], [4.275, 12.758, 6.506], [0.091, 13.064, 3.056], [0.484, 9.917, 10.632], [8.158, 1.245, 8.814], [11.066, 12.038, 4.891], [4.339, 2.022, 8.385], [10.009, 1.219, 3.11], [12.001, 0.405, 13.415], [8.644, 6.218, 8.392], [5.071, 2.694, 0.549], [3.578, 9.632, 8.526], [2.782, 12.786, 10.261], [6.245, 4.158, 6.888], [0.54, 11.997, 7.224], [6.622, 1.651, 4.005], [5.618, 0.191, 11.554], [2.163, 13.536, 13.436], [1.705, 10.217, 0.817], [7.369, 12.778, 8.307], [8.509, 2.308, 13.519], [10.732, 3.699, 10.861], [6.779, 7.74, 1.261], [0.304, 5.523, 4.676], [7.655, 9.33, 9.85], [0.13, 6.037, 11.305], [2.62, 3.216, 11.482], [6.803, 12.744, 1.159], [12.073, 4.825, 7.79], [8.203, 8.727, 13.353], [2.67, 6.676, 2.18], [5.279, 9.507, 1.589], [1.564, 1.857, 5.54], [9.342, 12.418, 11.948], [6.702, 3.919, 10.97], [11.771, 8.945, 13.569], [1.099, 2.919, 1.336], [3.261, 7.656, 12.227], [2.99, 9.516, 4.923], [10.693, 11.087, 8.69], [4.969, 6.854, 9.48], [7.715, 6.941, 4.847]]}}, "structure_relaxed_by_dft": {"cubic_cell_side_angstrom": 13.68, "positions_angstrom": {"As": [[13.357, 13.071, 9.228], [11.848, 11.286, 2.757], [6.257, 7.804, 6.226], [6.178, 9.902, 11.631], [12.211, 0.486, 4.309], [5.146, 11.264, 4.932], [4.352, 1.75, 4.957], [8.083, 4.724, 6.245], [1.592, 8.205, 9.233], [5.723, 7.429, 11.846]], "Ge": [[12.575, 7.948, 11.393], [8.625, 11.715, 9.64], [13.396, 8.559, 1.231], [5.837, 1.019, 2.199], [1.99, 3.868, 5.488], [0.232, 5.966, 6.924], [9.585, 4.556, 12.618], [3.179, 8.624, 0.776], [10.894, 1.963, 0.836], [2.779, 11.817, 8.188], [6.506, 5.232, 9.11], [2.396, 1.412, 10.014], [11.684, 5.341, 9.874], [7.697, 0.156, 12.774], [0.492, 0.598, 0.962], [3.002, 2.069, 0.066], [6.015, 1.941, 10.033]], "Se": [[10.6, 7.464, 10.179], [3.807, 0.249, 3.134], [0.182, 8.308, 7.259], [7.059, 10.009, 5.658], [2.221, 4.942, 7.669], [0.648, 6.407, 1.085], [3.914, 3.996, 4.119], [0.252, 1.722, 9.068], [4.403, 7.707, 4.653], [12.666, 9.173, 3.43], [11.282, 4.232, 0.878], [11.233, 13.341, 8.092], [4.421, 12.726, 6.737], [0.208, 12.874, 2.982], [0.34, 9.668, 10.681], [8.117, 1.605, 8.998], [11.36, 12.01, 5.008], [4.163, 2.023, 8.523], [10.351, 0.719, 2.798], [12.322, 0.528, 13.192], [8.595, 5.951, 8.288], [5.178, 2.753, 0.657], [3.476, 9.661, 8.838], [2.685, 12.754, 10.419], [5.819, 4.313, 7.039], [0.635, 12.012, 7.256], [6.876, 1.926, 4.038], [5.676, 0.146, 11.556], [2.438, 13.428, 13.598], [1.358, 10.169, 0.664], [7.558, 13.197, 8.125], [8.666, 2.265, 13.604], [10.678, 3.423, 10.737], [6.672, 8.583, 1.225], [0.235, 5.269, 4.66], [7.429, 9.672, 9.601], [13.666, 5.86, 11.124], [2.554, 3.117, 11.68], [7.094, 12.892, 1.176], [11.938, 4.813, 7.591], [7.958, 9.707, 13.293], [2.571, 6.933, 2.337], [4.877, 10.08, 1.546], [1.695, 1.586, 5.655], [9.412, 12.558, 11.734], [6.44, 4.007, 11.158], [11.546, 8.523, 13.47], [1.263, 2.719, 1.614], [3.371, 7.58, 12.332], [3.319, 9.697, 5.148], [10.681, 11.098, 8.611], [5.096, 7.069, 9.555], [7.669, 6.548, 4.739]]}}, "run_times": ["a learned potential's quench at 0.5 K/ps in LAMMPS, 4 melts to a run, 4 runs (400 atoms): 4,721 to 5,081 s each on 4 vCPUs (AMD EPYC, Intel Xeon).", "a learned potential's quench of 6 small cells in LAMMPS (80 atoms): 249 s on 4 vCPUs (Intel Xeon).", "r²SCAN-D3 relaxation, 6 runs (77 to 80 atoms): 118 to 371 s each on 16 vCPUs (AMD EPYC, Intel Xeon).", "r²SCAN-D3 single point, 6 runs (77 to 80 atoms): 10 to 36 s each on 16 vCPUs (AMD EPYC, Intel Xeon).", "HSE06 single point, 6 runs (77 to 80 atoms): 26 to 36 s each on 16 vCPUs (AMD EPYC)."]}